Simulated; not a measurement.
{"material": "R-3m Y₂C(0001) on P3m1 CuScS₂(11-20)", "family": "metals on semiconductors and insulators", "design": {"substrate": "CuScS2", "film": "Y2C", "fit": 1}, "method": "One abrupt interface between two stoichiometric slabs in vacuum, at 0 K, with the film strained to the substrate. Indices are on the axes of each space group's standard setting. Each crystal was relaxed beforehand in r²SCAN+rVV10 in VASP. The learned potential PET-MAD ranked its faces and endings, and with D3 chose the arrangement, and but for magnetic metals and some other magnets set the film's thinning and inner displacements and each slab's far face, which DFT holds as they are. r²SCAN+rVV10 in our DFT code (PAW, 480 eV, dipole correction) relaxed up to 6 Å on each side of the interface, and the same atoms of each slab alone, for up to three pairs of endings. The values are those of the pair with the highest work of separation less the cost of its two cuts, which is the potential's less what the bare slabs gain in DFT. Band edges are those of the unstrained bulk crystals in HSE06, plus any spin–orbit shift from r²SCAN in VASP, lined up by the atoms' potentials in each slab's middle, and followed to the interface along any field there.", "check_against_measurements": {"summary": "The barriers were compared with published measurements on 249 pairs, whatever face was measured and with a pair's two barriers related by its measured gap, and were 0.45 eV off for electrons and 0.53 for holes (root mean square), with the largest misses on wide gaps. Their differences between two substrates under one metal beat predicting none, though for electrons only narrowly without the gaps of over 5 eV, but those between two metals on one substrate didn't: they were 0.44 eV off against 0.38, though 70% of those measured at 0.2 eV or more had the right sign. The works were compared with those of 62 pairs, mostly from liquid drops on ceramics or glass and then raised by 28% (the median by which the solid metals' calculated surface energies exceed their liquids' measured surface tensions), and were 0.76 J/m² too high on average, most of all on nitrides, SiC and diamond, and their differences were worse than predicting none (1.04 against 0.54 J/m²). The dipole is unchecked. Where two metals' barriers were calculated to differ by 0.65 eV or more, the measured difference was typically a third of that, so a ranking of metals is the calculation's, and may not hold in real contacts. The 25 electron barriers that were calculated at 0.6 eV or less, with 1.5 eV or more for holes, were 0.5 eV too low on average. About a fifth of the library was added after this comparison: most of its magnets, ordered alloys and semimetals, every crystal of over 24 atoms, and those with Pr, Nd or a noble gas. Eleven electron barriers with those metals, seven of them Cr's, were then 0.77 eV off, or 0.43 without Cr on BN, which was 2.2 eV too low. Three more were stopped unfinished.", "properties": {"electron barrier": {"bar": "missed, with an error in a change of substrate of 0.63 eV, against a bar of 0.40 and 1.31 for predicting no change", "least_change_taken_as_resolved": "0.65 eV"}, "hole barrier": {"bar": "missed, with an error in a change of substrate of 0.80 eV, against a bar of 0.40 and 1.71 for predicting no change", "least_change_taken_as_resolved": "0.8 eV"}}, "failed": {"a barrier's change between two metals on one substrate": "an error of 0.44 eV, against a bar of 0.40 and 0.38 for predicting no change", "work of separation": "an error in a change of 1.04 J/m², against a bar of 0.45 and 0.54 for predicting no change"}}, "known_limit": "Against measurements of liquid metals on crystals with a gap, this method's works of separation did worse than predicting no change. They are those of ideal, clean faces, and can be many times the measured ones, above all on diamond, SiC and nitrides.", "warnings": ["Nothing tests how far the two crystals would react in time, or whether this interface could be grown. Other faces, endings or oxygen contents can give very different values."], "caution": "Some of these results are doubtful; see the notes after them.", "substrate": {"formula": "CuScS2", "space_group": "P3m1", "lattice_lengths_A": [3.725, 3.725, 5.982], "face": "(11-20)", "cells_in_the_ending": 1, "outer_planes_before_relaxing": "CuScS₂, CuScS₂ at 1.9 Å", "on_the_relaxed_bare_face": "each element's outermost atom lies at a depth of 0.0 Å for S, 0.4 Å for Sc and 0.6 Å for Cu", "hse06_gap_eV": 1.85, "r2scan_rvv10_gap_without_spin_orbit_coupling_eV": 1.05, "spin_orbit_coupling_included": true, "bare_ionisation_energy_eV": 5.45, "bare_electron_affinity_eV": 3.61}, "film": {"formula": "Y2C", "space_group": "R-3m", "lattice_lengths_A": [3.61, 3.61, 18.305], "face": "(0001)", "cells_in_the_ending": 1, "outer_planes_before_relaxing": "Y, C at 1.3 Å, Y at 2.7 Å", "on_the_relaxed_bare_face": "each element's outermost atom lies at a depth of 0.0 Å for Y and 1.2 Å for C", "note": "The lattice lengths are the unstrained crystal's, and the bare levels the strained film's.", "bare_work_function_eV": 3.97}, "fit": "10 cells of Y₂C(0001) on 3 of CuScS₂(11-20), with [10-10] along [1-100], in 115.8 Å² and 204 atoms; the film is strained by +3.2% and −0.6% in the plane and −0.6% along its normal", "values": {"electron_barrier_eV": 0.28, "hole_barrier_eV": 1.57, "work_of_separation_J_per_m2": 1.83, "shortest_distance_across_A": 2.72, "interface_dipole_eV": 0.09}, "standard_errors": {"electron_barrier_eV": 0.2, "hole_barrier_eV": 0.2, "interface_dipole_eV": 0.2}, "definitions": {"electron_barrier_eV": "The substrate's conduction edge less the Fermi level.", "hole_barrier_eV": "The Fermi level less the substrate's valence edge.", "work_of_separation_J_per_m2": "The energy to part the interface into two relaxed slabs, with the film still strained.", "shortest_distance_across_A": "The shortest distance between an atom of the substrate and one of the film.", "interface_dipole_eV": "How far joining raises the film's levels against the substrate's, from where a common vacuum level puts them.", "standard_errors": "Rough allowances for tied endings, a field in a slab, charge in r²SCAN's bands or a semimetal's gap on the k-mesh. They aren't statistical, and leave out the method's own error."}, "search": ["the learned potential PET-MAD, with D3's dispersion, relaxed 32 placings, and has a work of separation of 1.91 J/m² for this one", "CuScS₂ ends, before relaxing and in one cell of its face, in CuScS₂, CuScS₂ at 1.9 Å", "Y₂C ends, before relaxing and in one cell of its face, in Y, C at 1.3 Å, Y at 2.7 Å"], "other_endings": [], "bonding": "shortest distance across 2.72 Å (Y–S, the film's atom first); contacts within 1.17 times their covalent radii and 0.7 Å of both atoms' shortest: Y–S 13.0 per nm² at 2.72–3.27 Å, Y–Cu 7.8 per nm² at 2.90–3.34 Å, Y–Sc 3.5 per nm² at 3.05–3.38 Å", "structure": {"cell_A": [[0.0, 6.451, 0.0], [-17.947, 0.0, 0.0], [0.0, 0.0, 44.8]], "symbols": "Cu Sc S S Cu Sc S S Cu Sc S S Cu Sc S S Cu Sc S S Cu Sc S S Cu Sc S S Cu Sc S S Cu Sc S S Cu Sc S S Cu Sc S S Cu Sc S S Cu Sc S S Cu Sc S S Cu Sc S S Cu Sc S S Cu Sc S S Cu Sc S S Cu Sc S S Cu Sc S S Cu Sc S S Cu Sc S S Cu Sc S S Cu Sc S S Cu Sc S S Cu Sc S S Cu Sc S S Cu Sc S S Cu Sc S S Cu Sc S S Cu Sc S S Cu Sc S S Cu Sc S S Cu Sc S S Cu Sc S S Cu Sc S S Y C Y Y C Y Y C Y Y C Y Y C Y Y C Y Y C Y Y C Y Y C Y Y C Y Y C Y Y C Y Y C Y Y C Y Y C Y Y C Y Y C Y Y C Y Y C Y Y C Y", "substrate_atoms": 144, "positions_from_the_learned_potential_A": [[-5.75, 3.69, 7.17], [-8.43, 1.04, 6.95], [-9.72, 3.06, 6.51], [-7.01, 5.47, 6.58], [-6.09, 6.39, 8.45], [-8.47, 4.26, 8.33], [-9.82, 6.4, 8.59], [-6.84, 2.17, 8.5], [-6.02, 3.25, 10.39], [-8.43, 1.07, 10.43], [-9.75, 3.23, 10.36], [-6.91, 5.38, 10.38], [-6.05, 0.0, 12.23], [-8.44, 4.3, 12.23], [-9.78, 0.0, 12.23], [-6.88, 2.15, 12.23], [-6.05, 3.23, 14.09], [-8.44, 1.08, 14.09], [-9.78, 3.23, 14.09], [-6.88, 5.38, 14.09], [-6.05, 0.0, 15.96], [-8.44, 4.3, 15.96], [-9.78, 0.0, 15.96], [-6.88, 2.15, 15.96], [-6.05, 3.23, 17.82], [-8.44, 1.08, 17.82], [-9.78, 3.23, 17.82], [-6.88, 5.38, 17.82], [-6.05, 0.0, 19.68], [-8.44, 4.3, 19.68], [-9.78, 0.0, 19.68], [-6.88, 2.15, 19.68], [-6.05, 3.23, 21.54], [-8.44, 1.08, 21.54], [-9.78, 3.23, 21.54], [-6.88, 5.38, 21.54], [-6.03, 0.1, 23.3], [-8.45, 4.32, 23.36], [-9.75, 0.05, 23.49], [-6.9, 2.2, 23.45], [-6.03, 3.31, 25.27], [-8.39, 1.13, 25.32], [-9.76, 3.25, 25.38], [-6.76, 5.51, 25.19], [-6.21, 0.1, 27.2], [-8.18, 4.47, 26.89], [-9.68, 0.08, 27.36], [-6.54, 2.48, 27.36], [-17.71, 3.69, 7.17], [-2.44, 1.04, 6.95], [-3.74, 3.06, 6.51], [-1.03, 5.47, 6.58], [-0.11, 6.39, 8.45], [-2.48, 4.26, 8.33], [-3.84, 6.4, 8.59], [-0.86, 2.17, 8.5], [-0.04, 3.25, 10.39], [-2.45, 1.07, 10.43], [-3.77, 3.23, 10.36], [-0.93, 5.38, 10.38], [-0.07, 0.0, 12.23], [-2.45, 4.3, 12.23], [-3.8, 0.0, 12.23], [-0.9, 2.15, 12.23], [-0.07, 3.23, 14.09], [-2.45, 1.08, 14.09], [-3.8, 3.23, 14.09], [-0.9, 5.38, 14.09], [-0.07, 0.0, 15.96], [-2.45, 4.3, 15.96], [-3.8, 0.0, 15.96], [-0.9, 2.15, 15.96], [-0.07, 3.23, 17.82], [-2.45, 1.08, 17.82], [-3.8, 3.23, 17.82], [-0.9, 5.38, 17.82], [-0.07, 0.0, 19.68], [-2.45, 4.3, 19.68], [-3.8, 0.0, 19.68], [-0.9, 2.15, 19.68], [-0.07, 3.23, 21.54], [-2.45, 1.08, 21.54], [-3.8, 3.23, 21.54], [-0.9, 5.38, 21.54], [-0.01, 6.45, 23.36], [-2.42, 4.29, 23.3], [-3.79, 6.42, 23.42], [-0.88, 2.11, 23.39], [-0.07, 3.16, 25.26], [-2.38, 1.04, 25.17], [-3.8, 3.1, 25.13], [-0.84, 5.36, 25.19], [-0.41, 6.11, 27.39], [-2.32, 4.18, 26.75], [-3.98, 5.94, 27.57], [-0.98, 2.07, 27.07], [-11.73, 3.69, 7.17], [-14.41, 1.04, 6.95], [-15.7, 3.06, 6.51], [-13.0, 5.47, 6.58], [-12.08, 6.39, 8.45], [-14.45, 4.26, 8.33], [-15.81, 6.4, 8.59], [-12.83, 2.17, 8.5], [-12.0, 3.25, 10.39], [-14.41, 1.07, 10.43], [-15.74, 3.23, 10.36], [-12.89, 5.38, 10.38], [-12.03, 0.0, 12.23], [-14.42, 4.3, 12.23], [-15.77, 0.0, 12.23], [-12.86, 2.15, 12.23], [-12.03, 3.23, 14.09], [-14.42, 1.08, 14.09], [-15.77, 3.23, 14.09], [-12.86, 5.38, 14.09], [-12.03, 0.0, 15.96], [-14.42, 4.3, 15.96], [-15.77, 0.0, 15.96], [-12.86, 2.15, 15.96], [-12.03, 3.23, 17.82], [-14.42, 1.08, 17.82], [-15.77, 3.23, 17.82], [-12.86, 5.38, 17.82], [-12.03, 0.0, 19.68], [-14.42, 4.3, 19.68], [-15.77, 0.0, 19.68], [-12.86, 2.15, 19.68], [-12.03, 3.23, 21.54], [-14.42, 1.08, 21.54], [-15.77, 3.23, 21.54], [-12.86, 5.38, 21.54], [-12.01, 0.06, 23.36], [-14.39, 4.3, 23.32], [-15.71, 0.02, 23.49], [-12.83, 2.2, 23.54], [-12.03, 3.23, 25.53], [-14.38, 1.13, 25.35], [-15.79, 3.18, 25.18], [-12.81, 5.46, 25.23], [-11.88, 5.66, 27.37], [-14.44, 4.45, 26.77], [-15.92, 6.33, 27.37], [-13.18, 2.4, 27.48], [-4.4, 1.47, 38.29], [-6.19, 2.54, 37.02], [-4.39, 3.62, 35.64], [-6.2, 2.5, 32.12], [-4.38, 3.62, 30.87], [-4.41, 1.43, 29.5], [-7.99, 1.47, 38.29], [-9.78, 2.54, 37.02], [-7.98, 3.62, 35.64], [-9.72, 2.46, 32.17], [-7.98, 3.57, 30.78], [-7.99, 1.31, 29.42], [-6.19, 4.7, 38.29], [-7.99, 5.77, 37.02], [-6.19, 0.39, 35.64], [-7.93, 5.68, 32.15], [-6.15, 0.36, 30.82], [-6.07, 4.61, 29.46], [-11.57, 1.47, 38.29], [-13.37, 2.54, 37.02], [-11.57, 3.62, 35.64], [-13.33, 2.45, 32.26], [-11.56, 3.53, 30.97], [-11.56, 1.31, 29.52], [-9.78, 4.7, 38.29], [-11.58, 5.77, 37.02], [-9.78, 0.39, 35.64], [-11.54, 5.72, 32.3], [-9.78, 0.3, 30.94], [-9.87, 4.72, 29.61], [-15.16, 1.47, 38.29], [-16.96, 2.54, 37.02], [-15.16, 3.62, 35.64], [-16.9, 2.54, 32.26], [-15.16, 3.56, 30.87], [-15.08, 1.4, 29.55], [-13.37, 4.7, 38.29], [-15.17, 5.77, 37.02], [-13.37, 0.39, 35.64], [-15.13, 5.73, 32.26], [-13.33, 0.33, 30.93], [-13.28, 4.57, 29.69], [-0.81, 1.47, 38.29], [-2.6, 2.54, 37.02], [-0.8, 3.62, 35.64], [-2.62, 2.57, 32.27], [-0.76, 3.65, 31.02], [-0.79, 1.48, 29.69], [-16.96, 4.7, 38.29], [-0.81, 5.77, 37.02], [-16.96, 0.39, 35.64], [-0.75, 5.79, 32.35], [-16.91, 0.38, 30.96], [-16.97, 4.75, 29.6], [-2.6, 4.7, 38.29], [-4.4, 5.77, 37.02], [-2.6, 0.39, 35.64], [-4.42, 5.78, 32.23], [-2.6, 0.46, 30.98], [-2.51, 4.85, 29.74]], "relaxed_positions_A": [[-5.75, 3.69, 7.17], [-8.43, 1.04, 6.95], [-9.72, 3.06, 6.51], [-7.01, 5.47, 6.58], [-6.09, 6.39, 8.45], [-8.47, 4.26, 8.33], [-9.82, 6.4, 8.59], [-6.84, 2.17, 8.5], [-6.02, 3.25, 10.39], [-8.43, 1.07, 10.43], [-9.75, 3.23, 10.36], [-6.91, 5.38, 10.38], [-6.05, 0.0, 12.23], [-8.44, 4.3, 12.23], [-9.78, 0.0, 12.23], [-6.88, 2.15, 12.23], [-6.05, 3.23, 14.09], [-8.44, 1.08, 14.09], [-9.78, 3.23, 14.09], [-6.88, 5.38, 14.09], [-6.05, 0.0, 15.96], [-8.44, 4.3, 15.96], [-9.78, 0.0, 15.96], [-6.88, 2.15, 15.96], [-6.05, 3.23, 17.82], [-8.44, 1.08, 17.82], [-9.78, 3.23, 17.82], [-6.88, 5.38, 17.82], [-6.05, 0.0, 19.68], [-8.44, 4.3, 19.68], [-9.78, 0.0, 19.68], [-6.88, 2.15, 19.68], [-6.05, 3.23, 21.54], [-8.44, 1.08, 21.54], [-9.78, 3.23, 21.54], [-6.88, 5.38, 21.54], [-6.02, 0.12, 23.27], [-8.46, 4.34, 23.39], [-9.75, 0.07, 23.49], [-6.91, 2.21, 23.44], [-6.05, 3.3, 25.27], [-8.37, 1.15, 25.38], [-9.78, 3.25, 25.37], [-6.78, 5.51, 25.14], [-6.22, 0.04, 27.23], [-8.2, 4.5, 26.84], [-9.73, 0.07, 27.38], [-6.61, 2.51, 27.36], [-17.71, 3.69, 7.17], [-2.44, 1.04, 6.95], [-3.74, 3.06, 6.51], [-1.03, 5.47, 6.58], [-0.11, 6.39, 8.45], [-2.48, 4.26, 8.33], [-3.84, 6.4, 8.59], [-0.86, 2.17, 8.5], [-0.04, 3.25, 10.39], [-2.45, 1.07, 10.43], [-3.77, 3.23, 10.36], [-0.93, 5.38, 10.38], [-0.07, 0.0, 12.23], [-2.45, 4.3, 12.23], [-3.8, 0.0, 12.23], [-0.9, 2.15, 12.23], [-0.07, 3.23, 14.09], [-2.45, 1.08, 14.09], [-3.8, 3.23, 14.09], [-0.9, 5.38, 14.09], [-0.07, 0.0, 15.96], [-2.45, 4.3, 15.96], [-3.8, 0.0, 15.96], [-0.9, 2.15, 15.96], [-0.07, 3.23, 17.82], [-2.45, 1.08, 17.82], [-3.8, 3.23, 17.82], [-0.9, 5.38, 17.82], [-0.07, 0.0, 19.68], [-2.45, 4.3, 19.68], [-3.8, 0.0, 19.68], [-0.9, 2.15, 19.68], [-0.07, 3.23, 21.54], [-2.45, 1.08, 21.54], [-3.8, 3.23, 21.54], [-0.9, 5.38, 21.54], [0.0, 6.46, 23.37], [-2.42, 4.28, 23.33], [-3.79, 6.42, 23.39], [-0.9, 2.11, 23.39], [-0.09, 3.18, 25.27], [-2.42, 1.01, 25.23], [-3.83, 3.09, 25.09], [-0.88, 5.36, 25.18], [-0.43, 6.0, 27.4], [-2.4, 4.17, 26.74], [-3.94, 6.03, 27.53], [-1.0, 2.1, 27.06], [-11.73, 3.69, 7.17], [-14.41, 1.04, 6.95], [-15.7, 3.06, 6.51], [-13.0, 5.47, 6.58], [-12.08, 6.39, 8.45], [-14.45, 4.26, 8.33], [-15.81, 6.4, 8.59], [-12.83, 2.17, 8.5], [-12.0, 3.25, 10.39], [-14.41, 1.07, 10.43], [-15.74, 3.23, 10.36], [-12.89, 5.38, 10.38], [-12.03, 0.0, 12.23], [-14.42, 4.3, 12.23], [-15.77, 0.0, 12.23], [-12.86, 2.15, 12.23], [-12.03, 3.23, 14.09], [-14.42, 1.08, 14.09], [-15.77, 3.23, 14.09], [-12.86, 5.38, 14.09], [-12.03, 0.0, 15.96], [-14.42, 4.3, 15.96], [-15.77, 0.0, 15.96], [-12.86, 2.15, 15.96], [-12.03, 3.23, 17.82], [-14.42, 1.08, 17.82], [-15.77, 3.23, 17.82], [-12.86, 5.38, 17.82], [-12.03, 0.0, 19.68], [-14.42, 4.3, 19.68], [-15.77, 0.0, 19.68], [-12.86, 2.15, 19.68], [-12.03, 3.23, 21.54], [-14.42, 1.08, 21.54], [-15.77, 3.23, 21.54], [-12.86, 5.38, 21.54], [-12.0, 0.07, 23.34], [-14.39, 4.31, 23.36], [-15.71, 0.03, 23.48], [-12.84, 2.2, 23.51], [-12.05, 3.23, 25.55], [-14.39, 1.14, 25.42], [-15.82, 3.18, 25.16], [-12.82, 5.45, 25.21], [-11.93, 5.7, 27.35], [-14.47, 4.45, 26.78], [-15.93, 6.37, 27.37], [-13.16, 2.4, 27.47], [-4.36, 1.5, 38.25], [-6.16, 2.58, 36.98], [-4.36, 3.65, 35.6], [-6.19, 2.48, 32.18], [-4.37, 3.61, 30.9], [-4.43, 1.41, 29.53], [-7.95, 1.5, 38.25], [-9.74, 2.58, 36.98], [-7.94, 3.65, 35.6], [-9.72, 2.46, 32.2], [-7.98, 3.56, 30.83], [-7.98, 1.3, 29.46], [-6.15, 4.73, 38.25], [-7.95, 5.8, 36.98], [-6.15, 0.42, 35.6], [-7.93, 5.67, 32.2], [-6.16, 0.36, 30.87], [-6.1, 4.59, 29.49], [-11.54, 1.5, 38.25], [-13.33, 2.58, 36.98], [-11.53, 3.65, 35.6], [-13.32, 2.45, 32.27], [-11.54, 3.48, 30.92], [-11.55, 1.31, 29.54], [-9.74, 4.73, 38.25], [-11.54, 5.8, 36.98], [-9.74, 0.42, 35.6], [-11.54, 5.72, 32.3], [-9.76, 0.28, 30.95], [-9.85, 4.72, 29.63], [-15.13, 1.5, 38.25], [-16.92, 2.58, 36.98], [-15.12, 3.65, 35.6], [-16.9, 2.52, 32.26], [-15.15, 3.57, 30.93], [-15.06, 1.42, 29.55], [-13.33, 4.73, 38.25], [-15.13, 5.8, 36.98], [-13.33, 0.42, 35.6], [-15.12, 5.72, 32.26], [-13.34, 0.33, 30.92], [-13.3, 4.56, 29.68], [-0.77, 1.5, 38.25], [-2.57, 2.58, 36.98], [-0.77, 3.65, 35.6], [-2.61, 2.56, 32.27], [-0.75, 3.6, 30.96], [-0.78, 1.44, 29.69], [-16.92, 4.73, 38.25], [-0.77, 5.8, 36.98], [-16.92, 0.42, 35.6], [-0.75, 5.76, 32.32], [-16.9, 0.37, 30.94], [-16.94, 4.74, 29.58], [-2.56, 4.73, 38.25], [-4.36, 5.8, 36.98], [-2.56, 0.42, 35.6], [-4.42, 5.77, 32.25], [-2.59, 0.42, 30.98], [-2.52, 4.82, 29.72]], "largest_force_eV_per_A": 0.044}, "notes_on_the_results": {"warnings": ["The Fermi level has reached r²SCAN's own conduction band, whose carriers hold it back, so the barriers are less sure. The edges are read just behind the relaxed atoms."]}, "run_times": ["structure search with the learned potential PET-MAD and D3 (204 atoms): 307 s on 16 vCPUs (AMD EPYC).", "r²SCAN+rVV10 potentials and edges of a bulk crystal in our DFT code (4 atoms): 6 s on 16 vCPUs (AMD EPYC).", "HSE06 band edges of a bulk crystal in our DFT code (4 atoms): 11 s on 16 vCPUs (Intel Xeon).", "r²SCAN+rVV10 relaxation of a slab in our DFT code, 2 runs (60 to 204 atoms): 387 to 6,566 s each on 16 vCPUs (AMD EPYC).", "r²SCAN+rVV10 single point of a slab in our DFT code (204 atoms): 1,884 s on 60 vCPUs (Intel Xeon).", "r²SCAN+rVV10 relaxation of a slab in our DFT code (144 atoms): 271 s on 16 vCPUs (AMD EPYC).", "r²SCAN+rVV10 single point of a slab in our DFT code (144 atoms): 264 s on 16 vCPUs (AMD EPYC).", "r²SCAN+rVV10 single point of a slab in our DFT code (60 atoms): 104 s on 16 vCPUs (AMD EPYC)."]}